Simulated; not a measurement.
{"series": "Wet etching by OH⁻, with 3 further water molecules: Si–GeH₃, with OH or GeH₃ on the centre", "what_changes": "the number of GeH₃ groups on the centre", "about": "These values are gathered from the members' own records, and the series may have further members that aren't given here. A pair of members is compared in the methods that have both. The methods disagree on it if two put it in opposite orders, each by more than any stated margin, and it's otherwise too close to tell if one is within that margin. Signs are counted likewise. A percentage is null where the mean size is within the margin. Agreement between methods doesn't show that they're right.", "quantities": [{"quantity": "the free-energy barrier at 25 °C, in kJ/mol, as the largest rise from the separate reactants, their complex or an intermediate", "methods_and_checks": ["Each cluster is a free molecule, whose name gives the bond that breaks after a dash, or as atoms 1 and 2 of its SMILES, and one step's rate isn't a film's etch rate. The functionals' values are def2-TZVPD single points by PySCF 2.15.1, in SMD water unless another continuum is named, on B3LYP-D4's structures, which a learned potential proposed, and with B3LYP-D4's vibrations. Any CCSD(T) is Psi4 1.11's DLPNO, with MP2's correction to the basis limit and ωB97M-V's solvation. The separate reactants are the cluster alone, and the etchant with its waters, each at 1 mol/L but for water, which is pure. Every method's barrier is along the path whose top is the lowest found by ωB97M-V, though it may start from a minimum beside that path, and every method's highest free energy is on that same path, which needn't be the lowest by the other methods. These calculations missed their check against measurements. ωB97M-V's barriers are 13 kJ/mol (17%) off on average for molecules in water, and order 49 of 53 clearly different pairs rightly, but its differences are about as far off as the measured ones are large. Against films' etch rates it's 27 kJ/mol (30%) off for Si, Ge and their compounds, and 44 (54%) too low for metals' oxides. It orders only 24 of 35 clear pairs of films rightly, and wrongly makes nitride faster than silica in dilute HF, and Ge slower than Si in H₂O₂.", "Water's own path also runs in such a bath, so a barrier above water's doesn't mean that this etchant slows the step."], "members": [{"member": "Si(OH)₃–GeH₃", "note": "Associative.", "ωB97M-V": 51.4, "PBE0-D3(BJ)": 59.3, "r²SCAN-D4": 54.9, "LC-ωPBE-D3(BJ)": 55.0, "ωB97M-V in C-PCM": 53.8}, {"member": "Si(GeH₃)(OH)₂–GeH₃", "note": "Associative.", "ωB97M-V": 49.2, "PBE0-D3(BJ)": 56.4, "r²SCAN-D4": 52.0, "LC-ωPBE-D3(BJ)": 52.6, "CCSD(T)": 55.8, "ωB97M-V in C-PCM": 44.4}, {"member": "Si(GeH₃)₃–GeH₃", "note": "Associative.", "ωB97M-V": 55.5, "PBE0-D3(BJ)": 68.4, "r²SCAN-D4": 63.7, "LC-ωPBE-D3(BJ)": 74.1, "ωB97M-V in C-PCM": 58.2}], "agreement": {"margin": 4.0, "all methods": {"on_each_member's_sign": {"agree": 3, "disagree": 0}, "on_each_pair's_order": {"agree": 2, "disagree": 0, "too_close_to_tell": 1}}, "PBE0-D3(BJ) against ωB97M-V": {"on_each_member's_sign": {"agree": 3, "disagree": 0}, "on_each_pair's_order": {"agree": 2, "disagree": 0, "too_close_to_tell": 1}, "mean_difference": 9.33, "mean_absolute_difference_as_percent_of_the_mean_size": 17.9, "mean_absolute_difference_in_changes_between_members_as_percent_of_their_mean_size": 90.5}, "r²SCAN-D4 against ωB97M-V": {"on_each_member's_sign": {"agree": 3, "disagree": 0}, "on_each_pair's_order": {"agree": 2, "disagree": 0, "too_close_to_tell": 1}, "mean_difference": 4.83, "mean_absolute_difference_as_percent_of_the_mean_size": 9.3, "mean_absolute_difference_in_changes_between_members_as_percent_of_their_mean_size": 85.7}, "LC-ωPBE-D3(BJ) against ωB97M-V": {"on_each_member's_sign": {"agree": 3, "disagree": 0}, "on_each_pair's_order": {"agree": 2, "disagree": 0, "too_close_to_tell": 1}, "mean_difference": 8.53, "mean_absolute_difference_as_percent_of_the_mean_size": 16.4, "mean_absolute_difference_in_changes_between_members_as_percent_of_their_mean_size": 241.3}, "ωB97M-V in C-PCM against ωB97M-V": {"on_each_member's_sign": {"agree": 3, "disagree": 0}, "on_each_pair's_order": {"agree": 2, "disagree": 0, "too_close_to_tell": 1}, "mean_difference": 0.1, "mean_absolute_difference_as_percent_of_the_mean_size": 6.3, "mean_absolute_difference_in_changes_between_members_as_percent_of_their_mean_size": 119.0}}}, {"quantity": "the path's highest free energy above the separate reactants at 25 °C, in kJ/mol", "methods_and_checks": ["Each cluster is a free molecule, whose name gives the bond that breaks after a dash, or as atoms 1 and 2 of its SMILES, and one step's rate isn't a film's etch rate. The functionals' values are def2-TZVPD single points by PySCF 2.15.1, in SMD water unless another continuum is named, on B3LYP-D4's structures, which a learned potential proposed, and with B3LYP-D4's vibrations. Any CCSD(T) is Psi4 1.11's DLPNO, with MP2's correction to the basis limit and ωB97M-V's solvation. The separate reactants are the cluster alone, and the etchant with its waters, each at 1 mol/L but for water, which is pure. Every method's barrier is along the path whose top is the lowest found by ωB97M-V, though it may start from a minimum beside that path, and every method's highest free energy is on that same path, which needn't be the lowest by the other methods. These calculations missed their check against measurements. ωB97M-V's barriers are 13 kJ/mol (17%) off on average for molecules in water, and order 49 of 53 clearly different pairs rightly, but its differences are about as far off as the measured ones are large. Against films' etch rates it's 27 kJ/mol (30%) off for Si, Ge and their compounds, and 44 (54%) too low for metals' oxides. It orders only 24 of 35 clear pairs of films rightly, and wrongly makes nitride faster than silica in dilute HF, and Ge slower than Si in H₂O₂.", "Water's own path also runs in such a bath, so a barrier above water's doesn't mean that this etchant slows the step."], "members": [{"member": "Si(OH)₃–GeH₃", "ωB97M-V": 35.8, "PBE0-D3(BJ)": 40.8, "r²SCAN-D4": 32.7, "LC-ωPBE-D3(BJ)": 44.7, "ωB97M-V in C-PCM": 29.1}, {"member": "Si(GeH₃)(OH)₂–GeH₃", "ωB97M-V": 37.7, "PBE0-D3(BJ)": 41.6, "r²SCAN-D4": 31.5, "LC-ωPBE-D3(BJ)": 48.3, "CCSD(T)": 42.8, "ωB97M-V in C-PCM": 26.1}, {"member": "Si(GeH₃)₃–GeH₃", "ωB97M-V": 55.5, "PBE0-D3(BJ)": 68.4, "r²SCAN-D4": 63.7, "LC-ωPBE-D3(BJ)": 74.1, "ωB97M-V in C-PCM": 58.2}], "agreement": {"margin": 4.0, "all methods": {"on_each_member's_sign": {"agree": 3, "disagree": 0}, "on_each_pair's_order": {"agree": 2, "disagree": 0, "too_close_to_tell": 1}}, "PBE0-D3(BJ) against ωB97M-V": {"on_each_member's_sign": {"agree": 3, "disagree": 0}, "on_each_pair's_order": {"agree": 2, "disagree": 0, "too_close_to_tell": 1}, "mean_difference": 7.27, "mean_absolute_difference_as_percent_of_the_mean_size": 16.9, "mean_absolute_difference_in_changes_between_members_as_percent_of_their_mean_size": 45.7}, "r²SCAN-D4 against ωB97M-V": {"on_each_member's_sign": {"agree": 3, "disagree": 0}, "on_each_pair's_order": {"agree": 2, "disagree": 0, "too_close_to_tell": 1}, "mean_difference": -0.367, "mean_absolute_difference_as_percent_of_the_mean_size": 13.6, "mean_absolute_difference_in_changes_between_members_as_percent_of_their_mean_size": 73.1}, "LC-ωPBE-D3(BJ) against ωB97M-V": {"on_each_member's_sign": {"agree": 3, "disagree": 0}, "on_each_pair's_order": {"agree": 2, "disagree": 0, "too_close_to_tell": 1}, "mean_difference": 12.7, "mean_absolute_difference_as_percent_of_the_mean_size": 29.5, "mean_absolute_difference_in_changes_between_members_as_percent_of_their_mean_size": 49.2}, "ωB97M-V in C-PCM against ωB97M-V": {"on_each_member's_sign": {"agree": 3, "disagree": 0}, "on_each_pair's_order": {"agree": 2, "disagree": 0, "too_close_to_tell": 1}, "mean_difference": -5.2, "mean_absolute_difference_as_percent_of_the_mean_size": 16.3, "mean_absolute_difference_in_changes_between_members_as_percent_of_their_mean_size": 72.6}}}]}